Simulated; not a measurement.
{"subject": "Segregation of Zr to the Σ3 (111)[1-10] symmetric tilt boundary of Al (fcc)", "series": ["Guests at the Σ3 (111)[1-10] symmetric tilt boundary of Al (fcc), in which the guest changes", "Zr at the grain boundaries of Al (fcc), in which the boundary changes", "Zr at the Σ3 (111)[1-10] symmetric tilt boundary of fcc metals, in which the host changes"], "method": "Plane-wave PAW r²SCAN, at a cutoff of 300 eV, with no spin–orbit coupling, zero-point energy or entropy. The periodic cell has 144 sites and one guest for every 0.83 nm² of the boundary, 9.8 Å from its images. Its size is fixed, and its second boundary, whose atoms are held, is 13.9 Å away. The learned potential PET-MAD proposed forms at the boundary from 15 starts. r²SCAN relaxed 2 of those forms, mostly the likeliest to be lowest. The perfect crystal, in a cell of 256 sites, was searched likewise. The starts had the guest both on sites and in holes, and an atom that it replaces goes to the perfect crystal. A guest beside a vacancy wasn't tried, and a large one may lie lower there. Relaxations ran to 0.015 eV/Å, looser than the program's default, on 6 k-points with a Gaussian smearing of 0.25 eV. Each energy is a single point on 24 k-points, at a smearing of 0.15 eV, with a search for lower electronic states, extrapolated to no smearing. In those the program solves a few k-points and interpolates to the rest, which isn't its default, and the search's trials take a coarser mesh. The other cells' meshes are about as dense. The other methods are such single points on r²SCAN's lowest structures, scaled to their own volume of Al: PBEsol (300 eV, lengths × 1.0048) and RPBE (300 eV, lengths × 1.0177). Neighbours are an element's atoms up to 1.25 times as far as its nearest. A segregation energy is a form's energy less that of the guest's lowest form in the perfect crystal, so a negative one means that the boundary binds it. Whether the guest would dissolve or precipitate isn't tested.", "known_errors": "In our tests on 14 cases in metals, twice the area moved the lowest segregation energy by 0.04 eV on average (6% of the mean size, and at most 0.20 eV), and the change in the work of separation by 0.05 eV on average (5% of the mean size, and at most 0.39 eV). Harder searches on other potentials found a form over 0.05 eV lower, in the bulk or at the boundary, in none of 40 random cases, and on the faces in 1 of 40.", "lab_check": "This sort missed its lab check, of segregation energies in metals. Differences between guests' enthalpies in one metal were off by 0.43 eV, or 139% of their measured size. The median of three of our higher-energy boundaries stood for a polycrystal. Ours is the lowest site's energy at 0 K, while a measurement is made hot, and averages over many sites.", "clean_boundary": {"method": "r²SCAN", "crystal": "fcc", "sigma": 3, "disorientation_deg": 60.0, "energy_J_m2": 0.067, "excess_volume_A": 0.03, "work_of_separation_J_m2": 1.82, "roomiest_hole_radius_A": 2.0, "roomiest_hole_radius_in_the_bulk_A": 2.0, "repeat_in_coincidence_cells": 1, "found_by": "A search of 4,520 trials on interatomic potentials, ranked by the learned PET-MAD, varied the grains' slide, the boundary's number of atoms and its repeat, at the crystal's composition. r²SCAN relaxed the lowest candidates, and this is the lowest of those that ended soundly, or the simplest that ties with it."}, "doubts": ["Some of these results are doubtful; see the notes after them."], "in_the_perfect_crystal": [{"form": "in place of Al", "r²SCAN": {"site_without_the_guest": {"neighbours": "12 Al at a mean 2.82 Å", "Voronoi_volume_A3": 15.9}, "guest_to_neighbours_A": {"Al": [2.86, 2.86, 2.86, 2.86, 2.86, 2.86, 2.86, 2.86, 2.86, 2.86, 2.87, 2.87]}, "guest_Voronoi_volume_A3": 16.6, "largest_move_of_the_host_A": 0.04, "guest_Bader_charge_e": 0.77}}], "at_the_boundary": [{"form": "in place of Al, on the plane", "such_places_per_nm2": 14.47, "r²SCAN": {"site_without_the_guest": {"neighbours": "12 Al at a mean 2.83 Å", "Voronoi_volume_A3": 16.1}, "guest_to_neighbours_A": {"Al": [2.86, 2.86, 2.87, 2.87, 2.87, 2.87, 2.87, 2.87, 2.87, 2.87, 2.88, 2.88]}, "guest_Voronoi_volume_A3": 16.7, "largest_move_of_the_host_A": 0.06, "guest_Bader_charge_e": 0.78, "segregation_energy_eV": -0.1}}, {"form": "in place of Al, 2.3 Å from the plane", "such_places_per_nm2": 28.94, "r²SCAN": {"site_without_the_guest": {"neighbours": "12 Al at a mean 2.82 Å", "Voronoi_volume_A3": 16.0}, "guest_to_neighbours_A": {"Al": [2.84, 2.85, 2.85, 2.87, 2.87, 2.87, 2.87, 2.87, 2.87, 2.91, 2.91, 2.91]}, "guest_Voronoi_volume_A3": 16.8, "largest_move_of_the_host_A": 0.1, "guest_Bader_charge_e": 0.79, "segregation_energy_eV": -0.08}}], "lowest_form": {"segregation_energy_eV": {"r²SCAN": -0.1, "PBEsol": -0.12, "RPBE": -0.12}, "agreement": "The methods agree on the sign. In r²SCAN, PBEsol and RPBE the boundary binds the guest. They span 0.02 eV, or 17% of the largest."}, "cohesion": {"method": "The cell is parted at the weakest cut that was found for the clean boundary (others may be as weak) by 13 Å of vacuum, with a dipole correction, and relaxed. The change in the work of separation is the guest's energy on the faces less that in its lowest form at the boundary (Rice and Wang's measure), so a positive one strengthens it and a negative one embrittles it. This is ideal brittle parting, with no plasticity, and it matters only as far as the guest gathers there. r²SCAN relaxed 2 of the potential's forms on the faces.", "lab_check": "This sort passed its lab check, of the sign of a guest's effect on cohesion in metals. Most of those measurements are loose, and the size of the change is unchecked.", "with_the_guest_in_its_lowest_form_on_or_just_under_either_face": {"form": "in place of Al, 2.5 Å beneath the outermost plane of a face", "r²SCAN": {"site_without_the_guest": {"neighbours": "12 Al at a mean 2.84 Å", "Voronoi_volume_A3": 16.1}, "guest_to_neighbours_A": {"Al": [2.86, 2.86, 2.86, 2.86, 2.86, 2.86, 2.88, 2.88, 2.88, 2.92, 2.92, 2.92]}, "guest_Voronoi_volume_A3": 16.9, "largest_move_of_the_host_A": 0.2, "guest_Bader_charge_e": 0.8, "change_in_work_function_eV": 0.04, "segregation_energy_eV": 0.0}, "change_in_work_of_separation_eV_per_guest": {"r²SCAN": 0.11, "PBEsol": 0.2, "RPBE": 0.22}, "at_this_coverage": {"r²SCAN": {"J_m2": 0.02, "percent_of_the_clean_work": 1.2}}, "agreement": "The methods agree on the sign. In r²SCAN, PBEsol and RPBE it raises the work of separation of the boundary. They span 0.11 eV, or 50% of the largest."}, "with_the_guest_left_where_that_cut_finds_it": {"form": "in place of Al, in the outermost plane of a face", "r²SCAN": {"site_without_the_guest": {"neighbours": "9 Al at a mean 2.83 Å"}, "guest_to_neighbours_A": {"Al": [2.87, 2.87, 2.87, 2.87, 2.87, 2.87, 2.88, 2.88, 2.88]}, "largest_move_of_the_host_A": 0.24, "guest_Bader_charge_e": 0.87, "change_in_work_function_eV": -0.08, "segregation_energy_eV": 0.06}, "change_in_work_of_separation_eV_per_guest": {"r²SCAN": 0.17, "PBEsol": 0.4, "RPBE": 0.33}, "at_this_coverage": {"r²SCAN": {"J_m2": 0.03, "percent_of_the_clean_work": 1.8}}, "agreement": "The methods agree on the sign. In r²SCAN, PBEsol and RPBE it raises the work of this parting, which isn't the easiest. They span 0.23 eV, or 58% of the largest."}}, "structure": {"about": "The lowest form at the boundary, relaxed in r²SCAN, in Å, from the guest outwards. The boundary is normal to z.", "cell": [[8.474, 4.892, 0.0], [-8.474, 4.892, 0.0], [0.0, 0.0, 27.727]], "atoms": "Zr 0.00 0.00 0.00; Al -1.43 -2.48 0.01; Al -2.86 0.00 0.01; Al 1.43 2.48 0.01; Al 2.87 0.00 0.01; Al -1.43 2.48 0.01; Al 1.44 -2.48 0.01; Al 1.43 0.82 -2.35; Al 1.42 0.82 2.36; Al -1.43 0.82 -2.35; Al 0.00 -1.65 -2.35; Al -1.43 0.83 2.36; Al 0.00 -1.65 2.36; Al 0.00 3.28 -2.33; Al 2.84 -1.64 -2.33; Al -2.84 -1.64 -2.33; Al 0.00 3.28 2.34; Al 2.84 -1.64 2.34; Al -2.85 -1.64 2.35; Al 0.00 4.88 0.01; Al 4.23 -2.44 0.01; Al -4.23 -2.44 0.01; Al 2.81 3.26 -2.34; Al 4.23 0.81 -2.34; Al -2.82 3.26 -2.34; Al 1.42 -4.07 -2.34; Al 2.81 3.26 2.35; Al 4.23 0.80 2.35; Al -4.24 0.80 -2.34; Al -1.42 -4.07 -2.34; Al -2.82 3.26 2.35; Al 1.42 -4.07 2.35; Al -4.23 0.80 2.35; Al -1.42 -4.07 2.35; Al -0.01 1.63 -4.63; Al 1.41 -0.82 -4.63; Al -1.43 -0.83 -4.63; Al 0.00 1.63 4.64; Al 1.41 -0.82 4.64; Al -1.43 -0.82 4.64; Al -5.65 0.00 0.01; Al 5.65 0.00 0.01; Al 2.82 1.63 -4.65; Al -2.83 1.62 -4.65; Al 2.82 1.63 4.66; Al -0.01 -3.26 -4.65; Al -2.83 1.63 4.66; Al -0.01 -3.26 4.66; Al 1.40 4.08 -4.64; Al 4.24 -0.83 -4.64; Al -4.25 -0.82 -4.64; Al 4.24 -0.83 4.65; Al -4.25 -0.83 4.65; Al -0.01 0.00 -6.93; Al -0.01 -0.01 6.94; Al 5.64 1.62 -4.64; Al 5.63 1.63 4.65; Al -5.65 1.63 -4.64; Al 1.41 2.44 -6.94; Al 2.82 0.00 -6.94; Al -5.65 1.63 4.65; Al -1.42 2.44 -6.95; Al 1.41 -2.45 -6.95; Al 1.40 2.44 6.95; Al 2.82 -0.01 6.95; Al -2.83 0.00 -6.94; Al -1.42 -2.45 -6.94; Al -1.42 2.44 6.95; Al 1.41 -2.45 6.95; Al -2.83 -0.01 6.95; Al -1.42 -2.45 6.95; Al 7.06 -0.81 -4.64; Al 7.06 -0.81 4.65; Al 4.23 2.44 -6.95; Al -4.24 2.44 -6.95; Al 4.23 2.44 6.96; Al -7.07 -0.81 4.65; Al -4.24 2.44 6.95; Al 5.64 0.00 -6.94; Al 5.64 -0.01 6.95; Al -5.65 0.00 -6.94; Al -5.66 0.00 6.95; Al 1.41 0.81 -9.25; Al -1.42 0.81 -9.25; Al -0.01 -1.63 -9.25; Al 1.40 0.81 9.25; Al -1.42 0.81 9.25; Al -0.01 -1.64 9.25; Al -0.01 3.25 -9.25; Al 2.82 -1.63 -9.25; Al -0.01 3.25 9.26; Al 2.81 -1.64 9.26; Al -2.83 -1.63 -9.25; Al -2.83 -1.64 9.26; Al 2.82 3.26 -9.25; Al 4.23 0.81 -9.25; Al 2.81 3.26 9.25; Al 4.23 0.81 9.25; Al -2.83 3.26 -9.25; Al -4.24 0.81 -9.25; Al -2.84 3.25 9.25; Al 1.40 -4.08 9.25; Al -4.25 0.81 9.25; Al 8.47 0.00 -6.95; Al 8.47 0.00 6.95; Al -0.01 1.62 -11.55; Al 1.40 -0.82 -11.55; Al 7.06 0.81 -9.25; Al 7.05 0.81 9.25; Al -1.42 -0.82 -11.55; Al -0.02 1.62 11.55; Al 1.40 -0.82 11.55; Al -1.43 -0.83 11.55; Al -7.07 0.81 -9.25; Al 2.81 1.62 -11.54; Al 2.81 1.62 11.55; Al -2.83 1.63 -11.54; Al -0.01 -3.27 -11.54; Al -2.84 1.62 11.55; Al -0.01 -3.27 11.55; Al 1.40 4.07 -11.55; Al 4.22 -0.82 -11.55; Al -1.42 4.07 -11.55; Al 1.40 4.07 11.55; Al 4.22 -0.82 11.55; Al -1.43 4.07 11.55; Al 2.81 -3.27 11.55; Al -4.25 -0.82 -11.54; Al -4.25 -0.82 11.55; Al 5.64 1.62 -11.54; Al 5.64 1.62 11.55; Al -5.66 1.62 -11.55; Al -0.01 -0.01 -13.86; Al 1.40 2.44 -13.86; Al 2.81 -0.01 -13.86; Al -1.43 2.44 -13.86; Al 1.40 -2.46 -13.86; Al -2.84 -0.01 -13.86; Al -1.43 -2.46 -13.86; Al 4.22 2.44 -13.86; Al -0.01 4.88 -13.86; Al -4.25 2.44 -13.86; Al 5.63 -0.01 -13.86; Al -5.66 -0.01 -13.86"}, "notes_on_the_results": {"doubts": ["In our tests transition metals in aluminium still felt their images in cells of this size, so the values may be off by about 0.1 eV, which can be all of a weak binding."]}, "run_times": ["relaxations with the learned potential PET-MAD, which propose the guest's sites, 3 runs (144 to 256 atoms): 168 to 585 s each on 16 vCPUs (AMD EPYC).", "r²SCAN relaxation, 12 runs (144 to 257 atoms): 40 to 257 s each on 8 vCPUs (AMD EPYC, AMD EPYC 9755, Intel Xeon).", "r²SCAN single point, with a search for lower electronic states, in the DFT code, 2 runs (256 atoms): 177 to 189 s each on 32 vCPUs (Intel Xeon).", "PBEsol stresses of the perfect crystal, for its lattice, in the DFT code (1 atoms): 4 s on 16 vCPUs (AMD EPYC).", "PBEsol single point, with a search for lower electronic states, in the DFT code, 5 runs (144 to 256 atoms): 13 to 26 s each on one H100.", "RPBE stresses of the perfect crystal, for its lattice, in the DFT code (1 atoms): 4 s on 16 vCPUs (AMD EPYC).", "RPBE single point, with a search for lower electronic states, in the DFT code, 5 runs (144 to 256 atoms): 14 to 18 s each on one H100.", "r²SCAN single point, with a search for lower electronic states, in the DFT code, 3 runs (144 atoms): 107 to 174 s each on 16 vCPUs (AMD EPYC 9755, Intel Xeon).", "PBEsol single point, with a search for lower electronic states, in the DFT code, 2 runs (144 atoms): 113 to 150 s each on 16 vCPUs (Intel Xeon).", "RPBE single point, with a search for lower electronic states, in the DFT code, 2 runs (144 atoms): 82 to 114 s each on 16 vCPUs (Intel Xeon).", "r²SCAN single point, with a search for lower electronic states, in the DFT code, 3 runs (144 atoms): 16 to 24 s each on one H100."]}